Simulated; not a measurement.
{"series": "Au in conducting borides, oxides and phosphides, on a non-metal's site", "what_changes": "the host", "about": "These values are gathered from the members' own records, and the series may have further members that aren't given here. A pair of members is compared in the methods that have both. The methods disagree on it if two put it in opposite orders, each by more than any stated margin, and it's otherwise too close to tell if one is within that margin. Signs are counted likewise. A percentage is null where the mean size is within the margin. Agreement between methods doesn't show that they're right.", "quantities": [{"quantity": "the solution energy from the guest's element, with the replaced atom going to its own pure element, in eV", "methods_and_checks": [{"for": ["TiB₂ (B site)", "ZrB₂ (B site)", "NbB₂ (B site)", "MoP (P site)", "TaB₂ (B site)", "IrO₂ (O site)"], "about": "Calculated in the DFT code at 0 K, at r²SCAN's structures, which began from a learned potential's search. The other methods are single points. These solution energies haven't been checked against measurements."}, {"for": ["RuO₂ (O site)"], "about": "The other methods are single points. These solution energies haven't been checked against measurements."}], "members": [{"member": "TiB₂ (B site)", "note": "Its own record lists a doubt.", "r²SCAN": 6.88, "PBEsol": 6.84, "RPBE": 6.67, "optB86b-vdW": 6.81}, {"member": "ZrB₂ (B site)", "note": "Its own record lists a doubt.", "r²SCAN": 4.78, "PBEsol": 4.82, "RPBE": 4.79, "optB86b-vdW": 4.85}, {"member": "NbB₂ (B site)", "note": "Its own record lists a doubt.", "r²SCAN": 4.23, "PBEsol": 4.29, "RPBE": 4.24, "optB86b-vdW": 4.25}, {"member": "MoP (P site)", "r²SCAN": 3.63, "PBEsol": 3.57, "RPBE": 3.34, "optB86b-vdW": 3.42}, {"member": "RuO₂ (O site)"}, {"member": "TaB₂ (B site)", "note": "Its own record lists a doubt.", "r²SCAN": 4.21, "PBEsol": 4.23, "RPBE": 4.11, "optB86b-vdW": 4.18}, {"member": "IrO₂ (O site)", "r²SCAN": 7.19, "PBEsol": 7.19, "RPBE": 6.38, "optB86b-vdW": 7.11}]}]}